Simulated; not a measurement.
{"subject": "Diffusion of Cl along the (10-11)[1-210] symmetric tilt boundary of Ru (hcp)", "series": ["Solutes and the host's own atoms diffusing along the (10-11)[1-210] symmetric tilt boundary of Ru (hcp), in which the moving element changes", "Diffusion of Cl along grain boundaries of Ru (hcp), in which the boundary changes", "Diffusion of Cl along the (10-11)[1-210] symmetric tilt boundary of metals, in which the host changes"], "method": "Plane-wave PAW r²SCAN, at a cutoff of 450 eV, with no spin–orbit coupling, zero-point energy, tunnelling or entropy. The periodic cell has 140 sites and one defect, 8.3 Å from its images. Its size is fixed, as are the atoms at its second boundary, 14.4 Å away. The perfect crystal's cell has 96 sites, and meshes that are about as dense. A learned potential proposed the defect's forms and the hops between them, some of several atoms at once, within about 4.5 Å of the boundary. An optimiser of ours then relaxed on r²SCAN's forces the forms that might be lowest, and the forms and saddles of the lowest routes, aiming at 0.03 eV/Å, on 6 k-points and with a Gaussian smearing of 0.25 eV. Those runs had no spin. Hops in which atoms pass from site to site in a ring round the cell were left out. Each relaxed hop was traced from end to end, in steps that move no atom by more than about 1 Å, so a short one may have no points but its ends and its top. No frequencies were calculated. Each energy is a single point on 29 k-points, with a search for lower electronic states, extrapolated from a smearing of 0.15 eV. There the program solves a few k-points and interpolates to the rest, and the search's trials take a coarser mesh. The other methods are such single points on r²SCAN's deciding structures, on 29 k-points, scaled to their own volume of Ru: PBEsol (390 eV, lengths × 0.9954) and RPBE (390 eV, lengths × 1.0116). Lengths, charges and moments are r²SCAN's. A route is a chain of hops that carries Cl on without end, at least partly along the named direction, and its migration barrier is its highest point over that defect's lowest form. A guest and its vacancy or extra atom travel together, within about half the cell's width, so routes on which they part are left out. Each activation energy counts from the lowest state in its own cell, so where the boundary binds the mover it can have a higher one than the crystal and still carry more. An activation energy adds the cost of forming that defect from the lowest state of Cl in the same cell, with the host's atoms taken from or given to the perfect crystal.", "known_errors": "In random cases without a gap, a second search, twice as hard and on another potential, changed the easiest direction's value by 0.03 eV on average (2% of the mean value), and by over 0.1 eV in 4 of 32, and the other direction's by 0.02 eV on average (1% of the mean value), and by over 0.1 eV in 3 of 32. In tests, mostly of metals' grain boundaries, a new search in a cell of about twice the area changed the easiest direction's value by 0.15 eV on average (8% of the mean value), and by over 0.1 eV in 7 of 12, and the other direction's by 0.13 eV on average (6% of the mean value), and by over 0.1 eV in 3 of 11. One ordered boundary or interface at 0 K isn't a real one, which is more disordered and has many routes.", "lab_check": "This sort missed its lab check, of activation energies in metals. Differences between guests in one metal were off by 0.41 eV, or 148% of their measured size. Differences between metals' self-diffusion were off by 0.50 eV, or 54% of their measured size. Most guests' measurements are of the triple product, which includes segregation, and were compared with the route's top over the guest in the perfect crystal. The median of three of our higher-energy boundaries stood for a polycrystal. Each was taken in its easiest direction, though a real polycrystal needs the harder ones too.", "clean_boundary": {"method": "r²SCAN", "crystal": "hcp", "disorientation_deg": 57.59, "energy_J_m2": 0.591, "excess_volume_A": 0.06, "work_of_separation_J_m2": 5.73, "roomiest_hole_radius_A": 1.89, "roomiest_hole_radius_in_the_bulk_A": 1.89, "repeat_in_coincidence_cells": 1, "found_by": "A search of 1,969 trials on interatomic potentials, ranked by the learned PET-MAD, varied the grains' slide, the boundary's number of atoms and its repeat, at the crystal's composition. r²SCAN relaxed the lowest candidates, and this is the lowest of those that ended soundly, or the simplest that ties with it."}, "in_the_perfect_crystal": [{"defect": "Cl on a site", "searched": {"PET-MAD": {"starts": 5, "forms": 1}, "r²SCAN": {"forms": 1}}, "forms": [{"form": "A", "Cl": {"neighbours_A": {"Ru": [2.31, 2.31, 2.31]}, "next_atom_beyond_those_A": 2.82, "Voronoi_volume_A3": 14.2, "from_the_nearest_Ru_site_A": 0.53, "Bader_charge_e": -0.48}, "over_the_lowest_form_eV": {"r²SCAN": 0.0}}], "lowest_form_over_the_lowest_state_of_Cl_here_eV": {"r²SCAN": 0.0, "PBEsol": 0.0, "RPBE": 0.0}}, {"defect": "Cl in place of Ru, with one Ru vacancy", "searched": {"PET-MAD": {"starts": 40, "forms": 15, "paths": 61}, "r²SCAN": {"forms": 2, "paths": 2, "further_tops_looked_at": 4}}, "forms": [{"form": "A", "Cl": {"neighbours_A": {"Ru": [2.37, 2.37, 2.37, 2.37]}, "next_atom_beyond_those_A": 3.05, "Voronoi_volume_A3": 17.1, "from_the_nearest_Ru_site_A": 1.31, "Bader_charge_e": -0.52}, "emptiest_Ru_site_before_it_was_emptied": {"neighbours_A": {"Ru": [2.64, 2.64, 2.64, 2.64, 2.64, 2.64, 2.7, 2.7, 2.7, 2.7, 2.7, 2.7]}, "next_atom_beyond_those_A": 3.78, "Voronoi_volume_A3": 13.5}, "nearest_atom_to_that_site_now_A": 1.33, "Cl_to_that_A": 1.33, "over_the_lowest_form_eV": {"r²SCAN": 0.0}}, {"form": "B", "Cl": {"neighbours_A": {"Ru": [2.34, 2.34, 2.34, 2.51, 2.96, 2.96, 2.97, 2.97]}, "next_atom_beyond_those_A": 3.54, "Voronoi_volume_A3": 16.9, "from_the_nearest_Ru_site_A": 1.35, "Bader_charge_e": -0.53}, "emptiest_Ru_site_before_it_was_emptied": {"neighbours_A": {"Ru": [2.64, 2.64, 2.64, 2.64, 2.64, 2.64, 2.7, 2.7, 2.7, 2.7, 2.7, 2.7]}, "next_atom_beyond_those_A": 3.78, "Voronoi_volume_A3": 13.5}, "nearest_atom_to_that_site_now_A": 1.35, "Cl_to_that_A": 1.35, "over_the_lowest_form_eV": {"r²SCAN": 0.09}}], "lowest_form_over_the_lowest_state_of_Cl_here_eV": {"r²SCAN": 1.2, "PBEsol": 1.57, "RPBE": 1.21}, "main_hops": [{"hop": 1, "between_forms": ["B", "B"], "atoms_that_move_A": [["Ru", 2.81], ["Cl", 1.24]], "Cl_at_the_top": {"neighbours_A": {"Ru": [2.3, 2.39, 2.39, 2.4, 2.4, 2.79, 2.81, 2.9, 2.9, 2.9, 2.9]}, "next_atom_beyond_those_A": 3.6, "Voronoi_volume_A3": 12.8, "Bader_charge_e": -0.57}, "top_over_its_two_ends_eV": {"r²SCAN": [2.84, 2.84]}, "top_over_the_lowest_form_eV": {"r²SCAN": 2.93}}, {"hop": 2, "between_forms": ["A", "B"], "atoms_that_move_A": [["Ru", 2.73], ["Cl", 1.34]], "Cl_at_the_top": {"neighbours_A": {"Ru": [2.33, 2.4, 2.42, 2.44, 2.46]}, "next_atom_beyond_those_A": 2.76, "Voronoi_volume_A3": 13.5, "Bader_charge_e": -0.55}, "top_over_its_two_ends_eV": {"r²SCAN": [2.97, 2.88]}, "top_over_the_lowest_form_eV": {"r²SCAN": 2.97}}], "lowest_route_in_any_direction": {"hops_in_a_repeat": 3, "repeat_A": 2.7, "highest_hop": 2, "migration_barrier_eV": {"r²SCAN": 2.97, "PBEsol": 2.86, "RPBE": 2.73}}}, {"defect": "Cl as an interstitial, or on a site beside an interstitial Ru atom", "searched": {"PET-MAD": {"starts": 57, "forms": 6, "paths": 45}, "r²SCAN": {"forms": 2, "paths": 1}}, "forms": [{"form": "A", "Cl": {"neighbours_A": {"Ru": [2.11, 2.11, 2.11, 2.18, 2.18, 2.18]}, "next_atom_beyond_those_A": 3.3, "Voronoi_volume_A3": 9.9, "from_the_nearest_Ru_site_A": 1.81, "Bader_charge_e": -0.65}, "over_the_lowest_form_eV": {"r²SCAN": 0.0}}, {"form": "B", "Cl": {"neighbours_A": {"Ru": [2.04, 2.06, 2.06, 2.06]}, "next_atom_beyond_those_A": 2.77, "Voronoi_volume_A3": 11.5, "from_the_nearest_Ru_site_A": 1.51, "Bader_charge_e": -0.51}, "over_the_lowest_form_eV": {"r²SCAN": 0.1}}], "lowest_form_over_the_lowest_state_of_Cl_here_eV": {"r²SCAN": 3.12, "PBEsol": 3.12, "RPBE": 3.0}, "main_hops": [{"hop": 1, "between_forms": ["A", "B"], "atoms_that_move_A": [["Cl", 1.67]], "Cl_at_the_top": {"neighbours_A": {"Ru": [2.03, 2.03, 2.03]}, "next_atom_beyond_those_A": 2.45, "Voronoi_volume_A3": 10.7, "Bader_charge_e": -0.61}, "top_over_its_two_ends_eV": {"r²SCAN": [0.89, 0.79]}, "top_over_the_lowest_form_eV": {"r²SCAN": 0.89}}], "lowest_route_in_any_direction": {"hops_in_a_repeat": 2, "repeat_A": 2.7, "highest_hop": 1, "migration_barrier_eV": {"r²SCAN": 0.89, "PBEsol": 0.96, "RPBE": 0.82}}}], "at_the_boundary": [{"defect": "Cl on a site", "searched": {"PET-MAD": {"starts": 22, "forms": 8}, "r²SCAN": {"forms": 4}}, "forms": [{"form": "A", "Cl": {"height_A": 0.0, "neighbours_A": {"Ru": [2.31, 2.31, 2.38, 2.38]}, "next_atom_beyond_those_A": 2.79, "Voronoi_volume_A3": 13.6, "from_the_nearest_Ru_site_A": 0.46, "Bader_charge_e": -0.52}, "over_the_lowest_form_eV": {"r²SCAN": 0.0}}, {"form": "B", "Cl": {"height_A": 1.92, "neighbours_A": {"Ru": [2.34, 2.36, 2.39, 2.49, 2.63, 2.85, 2.91]}, "next_atom_beyond_those_A": 2.99, "Voronoi_volume_A3": 14.4, "from_the_nearest_Ru_site_A": 0.6, "Bader_charge_e": -0.51}, "over_the_lowest_form_eV": {"r²SCAN": 0.05}}], "lowest_form_over_the_lowest_state_of_Cl_here_eV": {"r²SCAN": 0.0, "PBEsol": 0.0, "RPBE": 0.0}}, {"defect": "Cl in place of Ru, with one Ru vacancy", "searched": {"PET-MAD": {"starts": 134, "forms": 103, "paths": 777}, "r²SCAN": {"forms": 16, "paths": 13, "further_tops_looked_at": 26}}, "forms": [{"form": "A", "Cl": {"height_A": 0.0, "neighbours_A": {"Ru": [2.27, 2.27, 2.31]}, "next_atom_beyond_those_A": 2.83, "Voronoi_volume_A3": 15.8, "from_the_nearest_Ru_site_A": 1.34, "Bader_charge_e": -0.53}, "emptiest_Ru_site_before_it_was_emptied": {"height_A": 0.0, "neighbours_A": {"Ru": [2.53, 2.53, 2.61, 2.61, 2.61, 2.61, 2.62, 2.62, 2.62, 2.7, 2.7]}, "next_atom_beyond_those_A": 3.7, "Voronoi_volume_A3": 13.0}, "nearest_atom_to_that_site_now_A": 1.37, "Cl_to_that_A": 1.37, "over_the_lowest_form_eV": {"r²SCAN": 0.0}}, {"form": "B", "Cl": {"height_A": 0.0, "neighbours_A": {"Ru": [2.33, 2.37, 2.37, 2.39]}, "next_atom_beyond_those_A": 3.07, "Voronoi_volume_A3": 17.1, "from_the_nearest_Ru_site_A": 1.22, "Bader_charge_e": -0.52}, "emptiest_Ru_site_before_it_was_emptied": {"height_A": 0.0, "neighbours_A": {"Ru": [2.53, 2.53, 2.61, 2.61, 2.61, 2.61, 2.62, 2.62, 2.62, 2.7, 2.7]}, "next_atom_beyond_those_A": 3.7, "Voronoi_volume_A3": 13.0}, "nearest_atom_to_that_site_now_A": 1.4, "Cl_to_that_A": 1.4, "over_the_lowest_form_eV": {"r²SCAN": 0.29}}, {"form": "C", "Cl": {"height_A": 1.11, "neighbours_A": {"Ru": [2.33, 2.36, 2.37, 2.42]}, "next_atom_beyond_those_A": 2.95, "Voronoi_volume_A3": 16.6, "from_the_nearest_Ru_site_A": 1.03, "Bader_charge_e": -0.53}, "emptiest_Ru_site_before_it_was_emptied": {"height_A": 0.0, "neighbours_A": {"Ru": [2.53, 2.53, 2.61, 2.61, 2.61, 2.61, 2.62, 2.62, 2.62, 2.7, 2.7]}, "next_atom_beyond_those_A": 3.7, "Voronoi_volume_A3": 13.0}, "nearest_atom_to_that_site_now_A": 1.59, "Cl_to_that_A": 1.59, "over_the_lowest_form_eV": {"r²SCAN": 0.36}}, {"form": "D", "Cl": {"height_A": 1.87, "neighbours_A": {"Ru": [2.32, 2.37, 2.41, 2.66, 2.68, 2.76]}, "next_atom_beyond_those_A": 3.12, "Voronoi_volume_A3": 17.1, "from_the_nearest_Ru_site_A": 1.31, "Bader_charge_e": -0.55}, "emptiest_Ru_site_before_it_was_emptied": {"height_A": 1.88, "neighbours_A": {"Ru": [2.61, 2.61, 2.61, 2.67, 2.68, 2.68, 2.7, 2.7, 2.72, 2.72, 2.72, 2.72]}, "next_atom_beyond_those_A": 3.76, "Voronoi_volume_A3": 13.6}, "nearest_atom_to_that_site_now_A": 1.46, "Cl_to_that_A": 1.46, "over_the_lowest_form_eV": {"r²SCAN": 1.08}}], "lowest_form_over_the_lowest_state_of_Cl_here_eV": {"r²SCAN": 0.63, "PBEsol": 0.86, "RPBE": 0.63}, "main_hops": [{"hop": 1, "between_forms": ["B", "B"], "atoms_that_move_A": [["Ru", 2.7], ["Cl", 1.27]], "Cl_at_the_top": {"height_A": 0.38, "neighbours_A": {"Ru": [2.31, 2.31, 2.32, 2.39]}, "next_atom_beyond_those_A": 2.78, "Voronoi_volume_A3": 13.4, "Bader_charge_e": -0.53}, "top_over_its_two_ends_eV": {"r²SCAN": [2.26, 2.26]}, "top_over_the_lowest_form_eV": {"r²SCAN": 2.55}}, {"hop": 2, "between_forms": ["D", "one that isn't listed"], "atoms_that_move_A": [["Ru", 2.67], ["Cl", 0.81]], "Cl_at_the_top": {"height_A": 1.86, "neighbours_A": {"Ru": [2.34, 2.36, 2.39, 2.44, 2.47]}, "next_atom_beyond_those_A": 2.87, "Voronoi_volume_A3": 14.9, "Bader_charge_e": -0.55}, "top_over_the_lowest_form_eV": {"r²SCAN": 3.03}}, {"hop": 3, "between_forms": ["D", "C"], "atoms_that_move_A": [["Ru", 2.69], ["Cl", 1.23]], "Cl_at_the_top": {"height_A": 2.21, "neighbours_A": {"Ru": [2.35, 2.35, 2.41, 2.51, 2.56]}, "next_atom_beyond_those_A": 2.92, "Voronoi_volume_A3": 14.3, "Bader_charge_e": -0.54}, "top_over_its_two_ends_eV": {"r²SCAN": [2.01, 2.72]}, "top_over_the_lowest_form_eV": {"r²SCAN": 3.09}}], "lowest_route_along_[1-210]": {"highest_hop": 1, "migration_barrier_eV": {"r²SCAN": 2.55, "PBEsol": 2.51, "RPBE": 2.38}}, "lowest_route_along_[10-1-2]": {"hops_in_a_repeat": 9, "repeat_A": {"[1-210]": 1.35, "[10-1-2]": 4.86}, "highest_hop": 3, "migration_barrier_eV": {"r²SCAN": 3.09, "PBEsol": 3.2, "RPBE": 2.84}}}, {"defect": "Cl as an interstitial, or on a site beside an interstitial Ru atom", "searched": {"PET-MAD": {"starts": 123, "forms": 30, "paths": 286}, "r²SCAN": {"forms": 6, "paths": 7, "further_tops_looked_at": 16}}, "forms": [{"form": "A", "Cl": {"height_A": 1.42, "neighbours_A": {"Ru": [2.08, 2.17, 2.17, 2.2, 2.2]}, "next_atom_beyond_those_A": 2.7, "Voronoi_volume_A3": 10.9, "from_the_nearest_Ru_site_A": 1.42, "Bader_charge_e": -0.6}, "over_the_lowest_form_eV": {"r²SCAN": 0.0}}, {"form": "B", "Cl": {"height_A": 1.03, "neighbours_A": {"Ru": [2.11, 2.11, 2.12, 2.12, 2.54]}, "next_atom_beyond_those_A": 3.06, "Voronoi_volume_A3": 12.0, "from_the_nearest_Ru_site_A": 1.65, "Bader_charge_e": -0.53}, "over_the_lowest_form_eV": {"r²SCAN": 0.34}}, {"form": "C", "Cl": {"height_A": 3.05, "neighbours_A": {"Ru": [2.06, 2.06, 2.06, 2.07]}, "next_atom_beyond_those_A": 2.71, "Voronoi_volume_A3": 11.7, "from_the_nearest_Ru_site_A": 1.54, "Bader_charge_e": -0.52}, "over_the_lowest_form_eV": {"r²SCAN": 2.23}}], "lowest_form_over_the_lowest_state_of_Cl_here_eV": {"r²SCAN": 1.67, "PBEsol": 1.63, "RPBE": 1.61}, "main_hops": [{"hop": 1, "between_forms": ["A", "B"], "atoms_that_move_A": [["Cl", 1.4]], "Cl_at_the_top": {"height_A": 1.26, "neighbours_A": {"Ru": [2.08, 2.08, 2.1]}, "next_atom_beyond_those_A": 2.43, "Voronoi_volume_A3": 11.7, "Bader_charge_e": -0.58}, "top_over_its_two_ends_eV": {"r²SCAN": [0.86, 0.52]}, "top_over_the_lowest_form_eV": {"r²SCAN": 0.86}}, {"hop": 2, "between_forms": ["C", "one that isn't listed"], "atoms_that_move_A": [["Cl", 1.11]], "Cl_at_the_top": {"height_A": 3.21, "neighbours_A": {"Ru": [2.04, 2.05, 2.05, 2.27, 2.27]}, "next_atom_beyond_those_A": 3.1, "Voronoi_volume_A3": 11.5, "Bader_charge_e": -0.56}, "top_over_the_lowest_form_eV": {"r²SCAN": 2.67}}, {"hop": 3, "between_forms": ["A", "C"], "atoms_that_move_A": [["Cl", 2.13]], "Cl_at_the_top": {"height_A": 2.46, "neighbours_A": {"Ru": [2.08, 2.08, 2.15, 2.42, 2.51]}, "next_atom_beyond_those_A": 2.86, "Voronoi_volume_A3": 12.3, "Bader_charge_e": -0.57}, "top_over_its_two_ends_eV": {"r²SCAN": [2.72, 0.49]}, "top_over_the_lowest_form_eV": {"r²SCAN": 2.72}}], "lowest_route_along_[1-210]": {"hops_in_a_repeat": 2, "repeat_A": {"[1-210]": 2.7, "[10-1-2]": 0.0}, "highest_hop": 1, "migration_barrier_eV": {"r²SCAN": 0.86, "PBEsol": 0.97, "RPBE": 0.8}}, "lowest_route_along_[10-1-2]": {"hops_in_a_repeat": 5, "repeat_A": {"[1-210]": 4.06, "[10-1-2]": 4.86}, "highest_hop": 3, "migration_barrier_eV": {"r²SCAN": 2.72, "PBEsol": 2.98, "RPBE": 2.54}}}], "result": {"in the perfect crystal": {"carried_in_r²SCAN_by": "Cl as an interstitial, or on a site beside an interstitial Ru atom", "activation_energy_eV": {"r²SCAN": 4.01, "PBEsol": 4.08, "RPBE": 3.82}}, "along [1-210]": {"carried_in_r²SCAN_by": "Cl as an interstitial, or on a site beside an interstitial Ru atom", "activation_energy_eV": {"r²SCAN": 2.53, "PBEsol": 2.61, "RPBE": 2.41}}, "along [10-1-2]": {"carried_in_r²SCAN_by": "Cl in place of Ru, with one Ru vacancy", "activation_energy_eV": {"r²SCAN": 3.72, "PBEsol": 4.06, "RPBE": 3.47}}, "segregation_energy_eV_negative_if_bound": {"r²SCAN": -0.69, "PBEsol": -0.72, "RPBE": -0.61}, "easiest_top_over_the_lowest_state_in_the_perfect_crystal_eV": {"r²SCAN": 1.84, "PBEsol": 1.89, "RPBE": 1.8}, "easiest_direction_less_the_perfect_crystal_eV": {"r²SCAN": -1.48, "PBEsol": -1.47, "RPBE": -1.41}, "agreement": "The methods agree on the sign. In r²SCAN, PBEsol and RPBE the activation energy is lower along the boundary. They span 0.07 eV, or 5% of the largest.", "with_the_segregation_energy_counted": {"about": "That difference plus the segregation energy is the change in the activation energy of the flux of Cl, while it's dilute and in equilibrium with the perfect crystal. A strongly bound one soon fills its sites, and then gains less.", "easiest_direction_less_the_perfect_crystal_eV": {"r²SCAN": -2.17, "PBEsol": -2.19, "RPBE": -2.02}, "agreement": "The methods agree on the sign. In r²SCAN, PBEsol and RPBE that flux has a lower activation energy along the boundary. They span 0.17 eV, or 8% of the largest."}, "log10_rates": {"about": "The common logarithm of (kT/h) exp(−E/kT), per second, with that activation energy as E. The prefactor is assumed, and entropies and correlation are left out, so it may be off by a few powers of ten.", "at_100_C": {"easiest direction": {"r²SCAN": -21.3, "PBEsol": -22.4, "RPBE": -19.7, "spread": 2.7}, "perfect crystal": {"r²SCAN": -41.3, "PBEsol": -42.2, "RPBE": -38.7, "spread": 3.5}}, "at_400_C": {"easiest direction": {"r²SCAN": -5.8, "PBEsol": -6.4, "RPBE": -4.9, "spread": 1.5}, "perfect crystal": {"r²SCAN": -16.9, "PBEsol": -17.4, "RPBE": -15.5, "spread": 1.9}}}}, "structures": {"of": "Cl as an interstitial, or on a site beside an interstitial Ru atom, at the boundary, relaxed in r²SCAN", "cell_A": [[6.7603, -4.8633, 0.0], [6.7603, 4.8633, 0.0], [0.0, 0.0, 28.8611]], "boundary_at_z_A": 14.43, "symbols": "Ru Ru Ru Ru Ru Ru Ru Ru Ru Ru Ru Ru Ru Ru Ru Ru Ru Ru Ru Ru Ru Ru Ru Ru Ru Ru Ru Ru Ru Ru Ru Ru Ru Ru Ru Ru Ru Ru Ru Ru Ru Ru Ru Ru Ru Ru Ru Ru Ru Ru Ru Ru Ru Ru Ru Ru Ru Ru Ru Ru Ru Ru Ru Ru Ru Ru Ru Ru Ru Ru Ru Ru Ru Ru Ru Ru Ru Ru Ru Ru Ru Ru Ru Ru Ru Ru Ru Ru Ru Ru Ru Ru Ru Ru Ru Ru Ru Ru Ru Ru Ru Ru Ru Ru Ru Ru Ru Ru Ru Ru Ru Ru Ru Ru Ru Ru Ru Ru Ru Ru Ru Ru Ru Ru Ru Ru Ru Ru Ru Ru Ru Ru Ru Ru Ru Ru Ru Ru Ru Ru Cl", "lowest_form_A": [[2.03, 2.2, 0.0], [0.68, 4.43, 0.0], [0.68, 0.77, 1.88], [0.68, 0.77, 26.98], [4.73, 2.2, 0.0], [3.38, 4.43, 0.0], [3.38, 0.77, 1.88], [3.38, 0.77, 26.98], [7.44, 2.2, 0.0], [6.08, 4.43, 0.0], [6.08, 0.77, 1.88], [6.08, 0.77, 26.98], [10.14, 2.2, 0.0], [8.79, 4.43, 0.0], [8.79, 0.77, 1.88], [8.79, 0.77, 26.98], [12.84, 2.2, 0.0], [11.49, 4.43, 0.0], [11.49, 0.77, 1.88], [11.49, 0.77, 26.98], [0.67, 3.34, 2.26], [2.03, 1.85, 3.95], [-0.68, 4.47, 4.28], [0.68, 2.98, 5.98], [2.03, 0.74, 6.33], [-0.68, 4.11, 8.01], [0.68, 1.87, 8.36], [2.02, 0.39, 10.07], [-0.66, 2.99, 10.38], [0.66, 1.53, 12.13], [0.66, 4.07, 12.56], [-0.66, 2.65, 14.52], [0.68, 0.41, 14.44], [0.67, 4.11, 16.35], [0.65, 1.54, 16.74], [-0.68, 3.0, 18.48], [2.02, 0.39, 18.8], [0.68, 1.87, 20.5], [-0.68, 4.12, 20.85], [2.03, 0.75, 22.54], [0.67, 2.99, 22.88], [-0.68, 4.47, 24.59], [2.03, 1.86, 24.91], [0.67, 3.34, 26.6], [3.38, 3.34, 2.26], [4.73, 1.85, 3.95], [2.03, 4.47, 4.28], [3.38, 2.98, 5.98], [4.73, 0.74, 6.33], [2.02, 4.11, 8.03], [3.38, 1.87, 8.37], [4.74, 0.39, 10.07], [2.03, 2.99, 10.43], [3.38, 1.52, 12.15], [3.38, 4.06, 12.56], [2.03, 2.63, 14.44], [3.38, 0.37, 14.46], [3.38, 4.09, 16.35], [3.38, 1.52, 16.74], [2.02, 3.0, 18.45], [4.73, 0.39, 18.8], [3.38, 1.88, 20.49], [2.02, 4.12, 20.84], [4.73, 0.75, 22.54], [3.38, 2.99, 22.88], [2.03, 4.47, 24.59], [4.73, 1.86, 24.91], [3.38, 3.34, 26.6], [6.08, 3.34, 2.26], [7.44, 1.85, 3.95], [4.73, 4.47, 4.28], [6.08, 2.98, 5.98], [7.43, 0.74, 6.33], [4.73, 4.11, 8.03], [6.08, 1.87, 8.36], [7.41, 0.36, 10.06], [4.73, 2.99, 10.43], [6.1, 1.53, 12.13], [6.09, 4.07, 12.56], [4.72, 2.63, 14.45], [6.08, 0.41, 14.44], [6.08, 4.11, 16.35], [6.1, 1.54, 16.74], [4.73, 3.0, 18.45], [7.42, 0.37, 18.8], [6.08, 1.87, 20.5], [4.73, 4.12, 20.84], [7.43, 0.75, 22.53], [6.08, 2.99, 22.88], [4.73, 4.47, 24.59], [7.44, 1.86, 24.91], [6.08, 3.34, 26.6], [8.79, 3.34, 2.26], [10.14, 1.85, 3.95], [7.44, 4.47, 4.28], [8.79, 2.98, 5.99], [10.14, 0.74, 6.33], [7.44, 4.11, 8.01], [8.79, 1.86, 8.38], [10.14, 0.34, 10.07], [7.42, 2.99, 10.38], [8.65, 1.39, 12.04], [8.67, 4.17, 12.43], [7.42, 2.65, 14.52], [8.78, 0.4, 14.46], [8.71, 4.16, 16.46], [8.73, 1.48, 16.81], [7.43, 3.0, 18.48], [10.14, 0.37, 18.78], [8.79, 1.87, 20.49], [7.44, 4.12, 20.85], [10.14, 0.74, 22.53], [8.79, 2.99, 22.88], [7.44, 4.47, 24.59], [10.14, 1.86, 24.91], [8.79, 3.34, 26.6], [11.49, 3.34, 2.26], [12.84, 1.85, 3.95], [10.14, 4.47, 4.28], [11.49, 2.98, 5.99], [12.84, 0.74, 6.33], [10.14, 4.12, 8.02], [11.49, 1.86, 8.38], [12.86, 0.36, 10.06], [10.14, 3.0, 10.34], [11.62, 1.4, 12.04], [11.61, 4.17, 12.43], [10.14, 2.64, 15.1], [11.5, 0.4, 14.46], [11.56, 4.16, 16.46], [11.55, 1.48, 16.81], [10.14, 3.01, 18.47], [12.86, 0.37, 18.8], [11.49, 1.87, 20.49], [10.14, 4.12, 20.84], [12.84, 0.75, 22.53], [11.49, 2.99, 22.88], [10.14, 4.47, 24.58], [12.84, 1.86, 24.91], [11.49, 3.34, 26.6], [3.38, -2.21, 13.02]], "top_of_the_easiest_route_A": [[2.03, 2.2, 0.0], [0.68, 4.43, 0.0], [0.68, 0.77, 1.88], [0.68, 0.77, 26.98], [4.73, 2.2, 0.0], [3.38, 4.43, 0.0], [3.38, 0.77, 1.88], [3.38, 0.77, 26.98], [7.44, 2.2, 0.0], [6.08, 4.43, 0.0], [6.08, 0.77, 1.88], [6.08, 0.77, 26.98], [10.14, 2.2, 0.0], [8.79, 4.43, 0.0], [8.79, 0.77, 1.88], [8.79, 0.77, 26.98], [12.84, 2.2, 0.0], [11.49, 4.43, 0.0], [11.49, 0.77, 1.88], [11.49, 0.77, 26.98], [0.67, 3.34, 2.26], [2.02, 1.86, 3.95], [-0.69, 4.47, 4.27], [0.66, 2.99, 5.98], [2.01, 0.74, 6.33], [-0.71, 4.11, 8.0], [0.64, 1.88, 8.36], [2.0, 0.42, 9.99], [-0.72, 2.99, 10.4], [0.55, 1.59, 12.16], [0.6, 4.03, 12.58], [-0.66, 2.63, 14.51], [0.69, 0.4, 14.44], [0.7, 4.11, 16.36], [0.68, 1.53, 16.75], [-0.65, 3.0, 18.48], [2.05, 0.39, 18.8], [0.7, 1.87, 20.51], [-0.66, 4.11, 20.85], [2.04, 0.75, 22.54], [0.69, 2.99, 22.88], [-0.67, 4.47, 24.59], [2.04, 1.86, 24.91], [0.68, 3.34, 26.6], [3.37, 3.34, 2.26], [4.72, 1.86, 3.95], [2.02, 4.47, 4.27], [3.37, 2.99, 5.98], [4.71, 0.74, 6.32], [2.01, 4.1, 8.02], [3.37, 1.88, 8.37], [4.72, 0.38, 10.09], [2.0, 2.99, 10.43], [3.42, 1.57, 12.15], [3.43, 4.02, 12.58], [2.03, 2.63, 14.47], [3.38, 0.38, 14.45], [3.4, 4.09, 16.35], [3.41, 1.52, 16.75], [2.05, 3.0, 18.45], [4.75, 0.38, 18.81], [3.4, 1.88, 20.5], [2.04, 4.11, 20.84], [4.74, 0.74, 22.54], [3.39, 2.99, 22.88], [2.04, 4.47, 24.59], [4.74, 1.86, 24.91], [3.38, 3.34, 26.6], [6.08, 3.34, 2.26], [7.43, 1.86, 3.95], [4.72, 4.47, 4.27], [6.07, 2.98, 5.97], [7.42, 0.74, 6.32], [4.72, 4.11, 8.02], [6.06, 1.88, 8.35], [7.33, 0.35, 10.02], [4.74, 2.98, 10.42], [6.09, 1.49, 12.13], [6.08, 4.07, 12.55], [4.75, 2.61, 14.46], [6.07, 0.38, 14.45], [6.11, 4.11, 16.37], [6.13, 1.54, 16.74], [4.76, 2.99, 18.46], [7.44, 0.37, 18.8], [6.1, 1.87, 20.5], [4.75, 4.11, 20.84], [7.45, 0.74, 22.54], [6.1, 2.99, 22.88], [4.74, 4.47, 24.59], [7.44, 1.86, 24.91], [6.09, 3.34, 26.6], [8.78, 3.34, 2.26], [10.13, 1.85, 3.95], [7.43, 4.47, 4.28], [8.77, 2.98, 5.99], [10.12, 0.74, 6.32], [7.41, 4.11, 8.02], [8.77, 1.87, 8.37], [10.17, 0.34, 10.03], [7.42, 3.0, 10.4], [8.73, 1.12, 11.89], [8.74, 4.44, 12.3], [7.4, 2.62, 14.61], [8.8, 0.37, 14.45], [8.76, 4.16, 16.45], [8.79, 1.48, 16.81], [7.46, 3.0, 18.48], [10.16, 0.37, 18.79], [8.81, 1.87, 20.5], [7.46, 4.11, 20.85], [10.15, 0.74, 22.53], [8.8, 2.98, 22.88], [7.45, 4.47, 24.59], [10.15, 1.85, 24.91], [8.79, 3.34, 26.6], [11.48, 3.34, 2.26], [12.84, 1.85, 3.95], [10.13, 4.47, 4.28], [11.48, 2.98, 5.97], [12.83, 0.74, 6.32], [10.12, 4.12, 8.02], [11.47, 1.87, 8.36], [12.82, 0.38, 10.1], [10.1, 3.01, 10.36], [11.47, 1.46, 12.07], [11.5, 4.13, 12.52], [10.24, 2.65, 15.06], [11.51, 0.39, 14.46], [11.58, 4.15, 16.48], [11.57, 1.46, 16.82], [10.16, 3.0, 18.48], [12.88, 0.37, 18.81], [11.51, 1.87, 20.5], [10.16, 4.12, 20.84], [12.86, 0.74, 22.54], [11.5, 2.98, 22.88], [10.15, 4.47, 24.59], [12.85, 1.86, 24.91], [11.5, 3.34, 26.6], [2.6, -2.23, 13.18]]}, "run_times": ["search for forms and paths on the learned potential PET-MAD, 32 runs (95 to 141 atoms): 2 to 1,307 s each on 8 vCPUs (AMD EPYC, Intel Xeon).", "search for forms and paths on the learned potential PET-MAD, 2 runs (139 to 141 atoms): 2,800 to 4,965 s each on 16 vCPUs (AMD EPYC, Intel Xeon).", "force constants on the learned potential PET-MAD, from which DFT's optimiser starts, 21 runs (139 to 141 atoms): 35 to 153 s each on 8 vCPUs (AMD EPYC, Intel Xeon).", "r²SCAN relaxations of forms, paths and saddles in the DFT code, 29 runs (139 to 141 atoms): 13 to 181 s each on one H100.", "r²SCAN single point, with a search for lower electronic states, in the DFT code, 15 runs (139 to 141 atoms): 44 to 69 s each on one H100.", "PBEsol stresses of the perfect crystal, for its lattice, in the DFT code (2 atoms): 13 s on 16 vCPUs (AMD EPYC).", "PBEsol single point, with a search for lower electronic states, in the DFT code, 11 runs (139 to 141 atoms): 23 to 33 s each on one H100.", "RPBE stresses of the perfect crystal, for its lattice, in the DFT code (2 atoms): 13 s on 16 vCPUs (AMD EPYC).", "RPBE single point, with a search for lower electronic states, in the DFT code, 11 runs (139 to 141 atoms): 23 to 34 s each on one H100.", "r²SCAN single point, with a search for lower electronic states, in the DFT code (140 atoms): 725 s on 16 vCPUs (AMD EPYC).", "r²SCAN relaxations of forms, paths and saddles in the DFT code, 9 runs (95 to 97 atoms): 210 to 1,091 s each on 8 vCPUs (AMD EPYC 9755, Intel Xeon 6975P-C).", "r²SCAN single point, with a search for lower electronic states, in the DFT code, 9 runs (95 to 97 atoms): 676 to 1,368 s each on 8 vCPUs (AMD EPYC, AMD EPYC 9755, Intel Xeon).", "PBEsol single point, with a search for lower electronic states, in the DFT code, 7 runs (95 to 97 atoms): 264 to 459 s each on 8 vCPUs (AMD EPYC, AMD EPYC 9755).", "RPBE single point, with a search for lower electronic states, in the DFT code, 7 runs (95 to 97 atoms): 291 to 627 s each on 8 vCPUs (AMD EPYC, AMD EPYC 9755, Intel Xeon)."]}